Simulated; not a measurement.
{"material": "Fddd RuAl₂(111) on R-3 MnTiO₃(0001)", "family": "junctions of semiconductors and insulators", "design": {"substrate": "MnTiO3", "film": "RuAl2", "fit": 1}, "method": "One abrupt interface between two stoichiometric slabs in vacuum, at 0 K, with the film strained to the substrate. Indices are on the axes of each space group's standard setting. Each crystal was relaxed beforehand in r²SCAN+rVV10 in VASP. The learned potential PET-MAD ranked its faces and endings, and with D3 chose the arrangement, and but for magnetic metals and some other magnets set the film's thinning and inner displacements and each slab's far face, which DFT holds as they are. r²SCAN+rVV10 in our DFT code (PAW, 480 eV, dipole correction) relaxed up to 6 Å on each side of the interface, and the same atoms of each slab alone, for up to three pairs of endings. The values are those of the pair with the highest work of separation less the cost of its two cuts, which is the potential's less what the bare slabs gain in DFT. Band edges are those of the unstrained bulk crystals in HSE06, plus any spin–orbit shift from r²SCAN in VASP, lined up by the atoms' potentials in each slab's middle, and followed to the interface along any field there.", "check_against_measurements": {"summary": "The valence offsets were compared with published measurements on 103 pairs, whatever face was measured, and the conduction offsets on 40, many of them derived from measured gaps. They were 0.91 and 0.93 eV off (root mean square). Half of the valence offsets were within 0.38 eV, but 19 missed by over 1 eV, and the worst by 3.9 eV. Sorted afterwards, those with a face that is said to be made neutral by a partly filled plane, or with a warning of a field, did no better than predicting no change, and those with a gap of over 6 eV were about 1.2 eV off. The work and the dipole are unchecked. About a fifth of the library was added after this comparison: most of its magnets, ordered alloys and semimetals, every crystal of over 24 atoms, and those with Pr, Nd or a noble gas.", "properties": {"valence offset": {"bar": "missed, with a mean error in a change of 0.92 eV, against a bar of 0.35 and 1.76 for predicting no change", "least_change_taken_as_resolved": "0.95 eV"}, "conduction offset": {"bar": "missed, with a mean error in a change of 0.70 eV, against a bar of 0.35 and 1.42 for predicting no change", "least_change_taken_as_resolved": "0.95 eV"}}}, "known_limit": "Our DFT code often warns that a k-mesh, which is shifted off Γ, lacks the crystal's symmetry. For 107 bulk crystals with that warning, the HSE06 gaps were within 0.1 eV of VASP's. Its effect on the slabs is untested.", "warnings": ["HSE06 can miss a magnet's gap by over 1 eV. It makes those of iron(III)'s and chromium(III)'s oxides too wide, and those of manganese(II)'s compounds too narrow.", "Nothing tests how far the two crystals would react in time, or whether this interface could be grown. Other faces, endings or oxygen contents can give very different values."], "caution": "Some of these results are doubtful; see the notes after them.", "substrate": {"formula": "MnTiO3", "space_group": "R-3", "lattice_lengths_A": [5.113, 5.113, 14.144], "face": "(0001)", "cells_in_the_ending": 1, "outer_planes_before_relaxing": "Mn, O₃ at 0.9 Å, Ti at 1.7 Å, Ti at 2.3 Å", "on_the_relaxed_bare_face": "each element's outermost atom lies at a depth of 0.0 Å for Mn, 0.4 Å for O and 1.2 Å for Ti", "space_group_note": "The group is that without the spins. The cell was relaxed in a magnetic order of lower symmetry.", "hse06_gap_eV": 3.36, "r2scan_rvv10_gap_without_spin_orbit_coupling_eV": 1.86, "spin_orbit_coupling_included": false, "bare_ionisation_energy_eV": 5.3, "bare_electron_affinity_eV": 1.94}, "film": {"formula": "RuAl2", "space_group": "Fddd", "lattice_lengths_A": [4.699, 7.963, 8.772], "face": "(111)", "cells_in_the_ending": 1, "outer_planes_before_relaxing": "Al, RuAl at 1.1 Å, RuAl at 2.3 Å", "on_the_relaxed_bare_face": "each element's outermost atom lies at a depth of 0.0 Å for Al and 1.1 Å for Ru", "note": "The lattice lengths are the unstrained crystal's, and the bare levels the strained film's.", "hse06_gap_eV": 0.59, "r2scan_rvv10_gap_without_spin_orbit_coupling_eV": 0.18, "spin_orbit_coupling_included": true, "bare_ionisation_energy_eV": 4.17, "bare_electron_affinity_eV": 3.58}, "fit": "3 cells of RuAl₂(111) on 3 of MnTiO₃(0001), with [10-1] along [1-210], in 67.9 Å² and 228 atoms; the film is strained by +4.6% and −3.0% in the plane and −0.6% along its normal", "values": {"valence_offset_eV": 2.75, "conduction_offset_eV": -0.01, "work_of_separation_J_per_m2": 1.79, "shortest_distance_across_A": 1.86, "interface_dipole_eV": 1.63, "alignment": "between types I and II, as the two conduction edges are nearly level"}, "standard_errors": {"valence_offset_eV": 0.2, "conduction_offset_eV": 0.2, "interface_dipole_eV": 0.2}, "definitions": {"valence_offset_eV": "The film's valence edge less the substrate's.", "conduction_offset_eV": "The film's conduction edge less the substrate's.", "work_of_separation_J_per_m2": "The energy to part the interface into two relaxed slabs, with the film still strained.", "shortest_distance_across_A": "The shortest distance between an atom of the substrate and one of the film.", "interface_dipole_eV": "How far joining raises the film's levels against the substrate's, from where a common vacuum level puts them.", "standard_errors": "Rough allowances for tied endings, a field in a slab, charge in r²SCAN's bands or a semimetal's gap on the k-mesh. They aren't statistical, and leave out the method's own error."}, "search": ["the learned potential PET-MAD, with D3's dispersion, relaxed 32 placings, and has a work of separation of 1.68 J/m² for this one", "MnTiO₃ ends, before relaxing and in one cell of its face, in Mn, O₃ at 0.9 Å, Ti at 1.7 Å, Ti at 2.3 Å", "RuAl₂ ends, before relaxing and in one cell of its face, in Al, RuAl at 1.1 Å, RuAl at 2.3 Å", "the potential has no spin, and was given Mg in place of Mn"], "other_endings": [], "bonding": "shortest distance across 1.86 Å (Al–O, the film's atom first); contacts within 1.17 times their covalent radii and 0.7 Å of both atoms' shortest: Al–O 5.9 per nm² at 1.86–2.06 Å, Ru–Mn 4.4 per nm² at 2.53–2.95 Å, Al–Mn 2.9 per nm² at 2.58–2.65 Å", "magnetism": ["bulk MnTiO₃ is antiferromagnetic, with 4.4 µB on Mn, which came lowest from 8 collinear starts in VASP's r²SCAN before it was relaxed, though another nearly ties with it; longer and non-collinear orders weren't tried, and the real crystal's may differ", "in our DFT code's spheres, which differ from VASP's, its magnetic atoms nearest the interface have 3.7 to 3.8 µB on Mn, against 3.8 µB on Mn at the bare face; inside the slab they have 4.0 µB on Mn", "MnTiO₃'s cells are counted as magnetic ones, and its slab's moments needn't cancel", "with spins started as in the bulk, the joined cell has 0.8 µB, and its parts 0.0"], "moments_of_the_structures_atoms_bohr_magnetons": [3.74, 0.03, 0.04, 0.04, 0.05, 0.01, 0.01, 0.01, 0.01, -3.94, 4.02, 0.0, 0.0, 0.0, -0.04, 0.01, -0.0, -0.0, -0.0, -4.04, 4.04, 0.0, 0.0, 0.0, -0.01, 0.02, -0.01, -0.01, -0.0, -4.0, 3.98, -0.0, -0.0, 0.0, 0.0, -0.04, -0.02, -0.03, -0.02, -3.73, 3.74, 0.04, 0.04, 0.04, 0.05, 0.01, 0.01, 0.01, 0.01, -3.94, 4.02, 0.0, 0.0, 0.0, -0.04, 0.01, -0.0, -0.0, -0.0, -4.04, 4.03, 0.0, 0.0, 0.0, -0.01, 0.01, -0.01, -0.0, -0.01, -4.02, 4.02, -0.0, -0.0, -0.01, -0.03, -0.03, -0.03, -0.02, -0.01, -3.77, 3.74, 0.03, 0.04, 0.04, 0.05, 0.01, 0.01, 0.01, 0.01, -3.94, 4.02, 0.0, 0.0, 0.0, -0.04, 0.01, -0.0, -0.0, -0.0, -4.04, 4.04, 0.0, 0.0, 0.0, -0.01, 0.01, -0.01, -0.0, -0.01, -4.02, 4.0, -0.0, -0.0, -0.0, -0.02, -0.06, -0.03, -0.02, -0.02, -3.71, -0.0, 0.0, 0.0, -0.0, 0.0, 0.0, 0.0, 0.0, 0.0, -0.0, 0.0, 0.0, 0.0, 0.0, -0.0, -0.0, 0.0, 0.0, 0.0, 0.0, -0.0, 0.0, 0.0, -0.0, 0.0, 0.0, 0.01, 0.02, 0.0, 0.01, 0.0, 0.0, 0.03, -0.12, 0.02, 0.0, 0.0, 0.0, 0.0, 0.0, 0.0, 0.0, 0.0, 0.0, 0.0, 0.0, 0.0, 0.0, 0.0, 0.0, 0.0, 0.0, 0.0, 0.0, 0.0, 0.0, 0.0, -0.0, 0.0, 0.0, 0.0, 0.0, 0.0, 0.0, 0.0, 0.0, -0.0, 0.01, 0.0, -0.19, -0.0, 0.0, 0.0, 0.0, 0.0, 0.0, 0.0, 0.0, 0.0, 0.0, 0.0, 0.0, 0.0, 0.0, 0.0, 0.0, 0.0, 0.0, 0.0, 0.0, 0.0, 0.0, -0.0, -0.0, 0.0, -0.0, 0.0, 0.0, 0.0, 0.0, -0.0, 0.01, -0.0, 0.0, 0.05, -0.17, 0.0, 0.01], "structure": {"cell_A": [[5.113, 0.0, 0.0], [-2.556, 13.284, 0.0], [0.0, 0.0, 53.76]], "symbols": "Mn O O O Ti Ti O O O Mn Mn O O O Ti Ti O O O Mn Mn O O O Ti Ti O O O Mn Mn O O O Ti Ti O O O Mn Mn O O O Ti Ti O O O Mn Mn O O O Ti Ti O O O Mn Mn O O O Ti Ti O O O Mn Mn O O O Ti Ti O O O Mn Mn O O O Ti Ti O O O Mn Mn O O O Ti Ti O O O Mn Mn O O O Ti Ti O O O Mn Mn O O O Ti Ti O O O Mn Al Al Ru Ru Al Al Al Al Ru Ru Al Al Al Al Ru Ru Al Al Al Al Ru Ru Al Al Al Al Ru Ru Al Al Al Al Ru Ru Al Al Al Al Ru Ru Al Al Al Al Ru Ru Al Al Al Al Ru Ru Al Al Al Al Ru Ru Al Al Al Al Ru Ru Al Al Al Al Ru Ru Al Al Al Al Ru Ru Al Al Al Al Ru Ru Al Al Al Al Ru Ru Al Al Al Al Ru Ru Al Al Al Al Ru Ru Al Al Al Al Ru Ru Al Al", "substrate_atoms": 120, "positions_from_the_learned_potential_A": [[2.55, 4.43, 7.04], [1.65, 2.77, 7.31], [4.13, 1.61, 7.31], [1.88, 0.04, 7.31], [-0.0, 2.95, 8.11], [2.55, 1.48, 8.63], [0.86, 1.61, 9.48], [3.52, 2.87, 9.48], [0.73, 4.37, 9.48], [2.56, 4.43, 10.41], [-0.0, 2.95, 10.98], [4.24, 1.29, 11.88], [1.56, 0.11, 11.88], [1.88, 3.02, 11.88], [2.56, 1.48, 12.71], [2.56, 4.43, 13.26], [3.43, 0.18, 14.1], [1.0, 1.36, 14.1], [3.24, 2.88, 14.1], [0.0, 2.95, 15.0], [2.56, 1.48, 15.7], [4.24, 4.24, 16.6], [1.56, 3.07, 16.6], [4.43, 1.55, 16.6], [2.56, 4.43, 17.43], [0.0, 2.95, 17.98], [3.43, 3.14, 18.81], [1.0, 4.31, 18.81], [0.68, 1.41, 18.81], [2.56, 1.47, 19.6], [2.55, 4.38, 20.28], [1.61, 2.73, 21.2], [4.07, 1.58, 21.19], [-0.74, 13.28, 21.13], [0.01, 2.82, 22.16], [2.45, 1.33, 22.46], [0.81, 1.43, 23.32], [3.45, 2.58, 23.59], [0.89, 4.33, 23.28], [2.36, 13.11, 24.1], [-0.0, 8.86, 7.04], [-0.91, 7.2, 7.31], [1.57, 6.04, 7.31], [-0.67, 4.47, 7.31], [2.55, 7.38, 8.11], [-0.0, 5.9, 8.63], [3.42, 6.04, 9.48], [0.97, 7.3, 9.48], [3.28, 8.8, 9.48], [-0.0, 8.86, 10.41], [2.56, 7.38, 10.98], [1.68, 5.72, 11.88], [4.11, 4.54, 11.88], [-0.68, 7.45, 11.88], [0.0, 5.9, 12.71], [0.0, 8.86, 13.26], [0.88, 4.61, 14.1], [3.56, 5.79, 14.1], [0.68, 7.31, 14.1], [2.56, 7.38, 15.0], [0.0, 5.9, 15.7], [1.68, 8.67, 16.6], [-1.0, 7.49, 16.6], [1.88, 5.97, 16.6], [0.0, 8.86, 17.43], [2.56, 7.38, 17.98], [0.88, 7.56, 18.81], [-1.56, 8.74, 18.81], [3.24, 5.83, 18.81], [0.01, 5.95, 19.58], [0.0, 8.83, 20.27], [-0.83, 7.13, 21.17], [1.59, 5.95, 21.15], [4.13, 4.39, 21.57], [2.62, 7.42, 22.04], [0.19, 5.84, 22.49], [3.67, 6.24, 23.57], [1.13, 7.2, 23.3], [3.35, 8.82, 23.26], [2.85, 4.45, 23.6], [2.55, 13.28, 7.04], [1.65, 11.63, 7.31], [-0.98, 10.47, 7.31], [1.88, 8.9, 7.31], [-0.0, 11.81, 8.11], [2.55, 10.33, 8.63], [0.86, 10.47, 9.48], [-1.59, 11.73, 9.48], [0.73, 13.22, 9.48], [5.11, 0.0, 10.41], [-0.0, 11.81, 10.98], [-0.88, 10.15, 11.88], [1.56, 8.97, 11.88], [1.88, 11.88, 11.88], [2.56, 10.33, 12.71], [2.56, 13.28, 13.26], [-1.68, 9.04, 14.1], [1.0, 10.22, 14.1], [-1.88, 11.74, 14.1], [0.0, 11.81, 15.0], [2.56, 10.33, 15.7], [-0.88, 13.1, 16.6], [1.56, 11.92, 16.6], [-0.68, 10.4, 16.6], [2.56, 13.28, 17.43], [0.0, 11.81, 17.98], [-1.68, 11.99, 18.81], [1.0, 13.17, 18.81], [0.68, 10.26, 18.81], [2.56, 10.34, 19.63], [5.09, 0.01, 20.26], [1.75, 11.62, 21.18], [-0.99, 10.4, 21.21], [1.84, 8.92, 21.22], [0.06, 11.78, 21.96], [2.61, 10.32, 22.55], [0.91, 10.56, 23.45], [-1.47, 11.59, 23.59], [0.67, 13.14, 23.2], [0.16, 8.75, 23.99], [1.8, 5.34, 46.72], [-0.83, 7.24, 46.01], [1.74, 7.62, 45.66], [3.25, 5.0, 44.67], [0.63, 5.57, 44.48], [3.11, 7.3, 43.56], [-0.31, 3.48, 43.25], [2.08, 5.22, 42.3], [-0.48, 5.79, 42.02], [1.92, 7.51, 41.09], [3.62, 3.65, 40.85], [0.92, 5.39, 39.89], [3.46, 6.01, 39.59], [0.75, 7.75, 38.64], [2.45, 3.89, 38.4], [-0.24, 5.62, 37.44], [2.31, 6.19, 37.2], [3.88, 3.5, 36.24], [1.31, 4.12, 35.94], [3.71, 5.86, 34.99], [1.15, 6.44, 34.74], [2.72, 3.74, 33.79], [0.15, 4.31, 33.55], [2.57, 6.05, 32.59], [0.0, 6.66, 32.29], [1.55, 3.98, 31.33], [4.1, 4.55, 31.09], [1.38, 6.28, 30.18], [-1.17, 6.85, 29.88], [0.35, 4.18, 28.94], [2.89, 4.77, 28.7], [0.19, 6.54, 27.6], [2.7, 7.06, 27.52], [4.19, 4.43, 26.64], [1.64, 4.79, 26.33], [-1.21, 6.6, 25.37], [2.65, 9.77, 46.72], [0.02, 11.67, 46.01], [2.59, 12.05, 45.66], [-1.01, 9.42, 44.67], [1.48, 10.0, 44.48], [-1.15, 11.72, 43.56], [0.54, 7.91, 43.25], [2.93, 9.65, 42.3], [0.37, 10.22, 42.02], [2.77, 11.94, 41.09], [-0.64, 8.08, 40.85], [1.77, 9.82, 39.89], [-0.8, 10.44, 39.59], [1.6, 12.18, 38.64], [3.31, 8.32, 38.4], [0.61, 10.05, 37.44], [-1.95, 10.62, 37.2], [-0.39, 7.93, 36.24], [2.16, 8.55, 35.94], [-0.55, 10.29, 34.99], [2.0, 10.86, 34.74], [-1.54, 8.16, 33.79], [1.01, 8.73, 33.55], [-1.69, 10.47, 32.59], [0.85, 11.09, 32.29], [2.4, 8.4, 31.33], [-0.16, 8.98, 31.09], [2.25, 10.7, 30.16], [-0.28, 11.24, 29.83], [1.17, 8.61, 28.92], [-1.41, 9.2, 28.63], [1.1, 10.94, 27.48], [-1.47, 11.51, 27.44], [-0.03, 8.86, 26.57], [2.57, 9.17, 26.18], [-0.25, 11.32, 25.08], [0.95, 0.91, 46.72], [3.43, 2.81, 46.01], [0.89, 3.19, 45.66], [2.4, 0.57, 44.67], [4.89, 1.14, 44.48], [2.26, 2.87, 43.56], [1.39, 12.34, 43.25], [1.23, 0.79, 42.3], [3.78, 1.36, 42.02], [1.07, 3.08, 41.09], [0.21, 12.51, 40.85], [0.07, 0.96, 39.89], [2.61, 1.58, 39.59], [-0.1, 3.32, 38.64], [-0.96, 12.75, 38.4], [4.02, 1.19, 37.44], [1.46, 1.76, 37.2], [0.47, 12.36, 36.24], [-2.1, 12.98, 35.94], [2.86, 1.44, 34.99], [0.3, 2.01, 34.74], [-0.69, 12.59, 33.79], [1.86, 13.16, 33.55], [1.72, 1.62, 32.59], [4.26, 2.24, 32.29], [-1.86, 12.83, 31.33], [3.25, 0.12, 31.09], [0.54, 1.84, 30.17], [3.09, 2.41, 29.91], [2.11, 12.97, 28.91], [2.11, 0.31, 28.7], [4.5, 2.09, 27.74], [1.93, 2.61, 27.54], [3.5, 0.04, 26.55], [0.97, 0.52, 26.41], [3.42, 2.29, 25.41]], "relaxed_positions_A": [[2.55, 4.43, 7.04], [1.65, 2.77, 7.31], [4.13, 1.61, 7.31], [1.88, 0.04, 7.31], [-0.0, 2.95, 8.11], [2.55, 1.48, 8.63], [0.86, 1.61, 9.48], [3.52, 2.87, 9.48], [0.73, 4.37, 9.48], [2.56, 4.43, 10.41], [-0.0, 2.95, 10.98], [4.24, 1.29, 11.88], [1.56, 0.11, 11.88], [1.88, 3.02, 11.88], [2.56, 1.48, 12.71], [2.56, 4.43, 13.26], [3.43, 0.18, 14.1], [1.0, 1.36, 14.1], [3.24, 2.88, 14.1], [0.0, 2.95, 15.0], [2.56, 1.48, 15.7], [4.24, 4.24, 16.6], [1.56, 3.07, 16.6], [4.43, 1.55, 16.6], [2.56, 4.43, 17.43], [0.0, 2.95, 17.98], [3.43, 3.14, 18.81], [1.0, 4.31, 18.81], [0.68, 1.41, 18.81], [2.55, 1.48, 19.66], [2.57, 4.37, 20.41], [1.6, 2.72, 21.29], [4.05, 1.62, 21.27], [-0.71, 13.27, 21.22], [0.0, 2.85, 22.28], [2.45, 1.36, 22.55], [0.81, 1.42, 23.4], [3.46, 2.64, 23.68], [0.84, 4.3, 23.4], [2.36, 13.06, 24.32], [-0.0, 8.86, 7.04], [-0.91, 7.2, 7.31], [1.57, 6.04, 7.31], [-0.67, 4.47, 7.31], [2.55, 7.38, 8.11], [-0.0, 5.9, 8.63], [3.42, 6.04, 9.48], [0.97, 7.3, 9.48], [3.28, 8.8, 9.48], [-0.0, 8.86, 10.41], [2.56, 7.38, 10.98], [1.68, 5.72, 11.88], [4.11, 4.54, 11.88], [-0.68, 7.45, 11.88], [0.0, 5.9, 12.71], [0.0, 8.86, 13.26], [0.88, 4.61, 14.1], [3.56, 5.79, 14.1], [0.68, 7.31, 14.1], [2.56, 7.38, 15.0], [0.0, 5.9, 15.7], [1.68, 8.67, 16.6], [-1.0, 7.49, 16.6], [1.88, 5.97, 16.6], [0.0, 8.86, 17.43], [2.56, 7.38, 17.98], [0.88, 7.56, 18.81], [-1.56, 8.74, 18.81], [3.24, 5.83, 18.81], [-0.01, 5.9, 19.68], [0.01, 8.81, 20.41], [-0.84, 7.13, 21.29], [1.64, 5.98, 21.26], [4.35, 4.43, 21.43], [2.62, 7.4, 22.21], [0.17, 5.81, 22.56], [3.68, 6.2, 23.69], [1.13, 7.15, 23.44], [3.34, 8.82, 23.42], [2.71, 4.48, 24.14], [2.55, 13.28, 7.04], [1.65, 11.63, 7.31], [-0.98, 10.47, 7.31], [1.88, 8.9, 7.31], [-0.0, 11.81, 8.11], [2.55, 10.33, 8.63], [0.86, 10.47, 9.48], [-1.59, 11.73, 9.48], [0.73, 13.22, 9.48], [5.11, 0.0, 10.41], [-0.0, 11.81, 10.98], [-0.88, 10.15, 11.88], [1.56, 8.97, 11.88], [1.88, 11.88, 11.88], [2.56, 10.33, 12.71], [2.56, 13.28, 13.26], [-1.68, 9.04, 14.1], [1.0, 10.22, 14.1], [-1.88, 11.74, 14.1], [0.0, 11.81, 15.0], [2.56, 10.33, 15.7], [-0.88, 13.1, 16.6], [1.56, 11.92, 16.6], [-0.68, 10.4, 16.6], [2.56, 13.28, 17.43], [0.0, 11.81, 17.98], [-1.68, 11.99, 18.81], [1.0, 13.17, 18.81], [0.68, 10.26, 18.81], [2.56, 10.33, 19.68], [5.07, 0.03, 20.4], [1.72, 11.59, 21.28], [-0.98, 10.42, 21.3], [1.88, 8.9, 21.33], [0.07, 11.78, 22.12], [2.64, 10.3, 22.64], [0.96, 10.59, 23.59], [-1.42, 11.56, 23.68], [0.7, 13.18, 23.3], [0.19, 8.73, 24.13], [1.76, 5.35, 46.83], [-0.86, 7.25, 46.12], [1.7, 7.62, 45.76], [3.22, 5.0, 44.78], [0.6, 5.58, 44.59], [3.08, 7.3, 43.66], [-0.35, 3.48, 43.35], [2.04, 5.23, 42.4], [-0.52, 5.79, 42.12], [1.88, 7.51, 41.2], [3.58, 3.66, 40.96], [0.88, 5.4, 40.0], [3.43, 6.01, 39.7], [0.72, 7.75, 38.74], [2.42, 3.9, 38.5], [-0.27, 5.63, 37.54], [2.28, 6.2, 37.3], [3.84, 3.51, 36.35], [1.27, 4.13, 36.05], [3.67, 5.87, 35.09], [1.11, 6.44, 34.85], [2.68, 3.74, 33.89], [0.12, 4.31, 33.65], [2.53, 6.05, 32.69], [-0.03, 6.67, 32.4], [1.51, 3.98, 31.44], [4.07, 4.55, 31.2], [1.36, 6.29, 30.27], [-1.2, 6.87, 30.0], [0.35, 4.19, 29.04], [2.89, 4.8, 28.81], [0.14, 6.58, 27.75], [2.69, 7.09, 27.62], [4.18, 4.45, 26.7], [1.6, 4.89, 26.52], [-1.16, 6.7, 25.48], [2.62, 9.77, 46.83], [-0.01, 11.67, 46.12], [2.56, 12.05, 45.76], [-1.04, 9.43, 44.78], [1.45, 10.0, 44.59], [-1.18, 11.73, 43.66], [0.5, 7.91, 43.35], [2.9, 9.65, 42.4], [0.33, 10.22, 42.12], [2.73, 11.94, 41.2], [-0.68, 8.08, 40.96], [1.74, 9.82, 40.0], [-0.83, 10.44, 39.7], [1.57, 12.18, 38.74], [3.27, 8.33, 38.5], [0.58, 10.06, 37.54], [-1.98, 10.63, 37.3], [-0.42, 7.94, 36.35], [2.12, 8.56, 36.05], [-0.59, 10.3, 35.09], [1.96, 10.87, 34.85], [-1.58, 8.17, 33.89], [0.97, 8.74, 33.65], [-1.73, 10.48, 32.69], [0.82, 11.1, 32.4], [2.37, 8.41, 31.44], [-0.19, 8.98, 31.2], [2.24, 10.72, 30.26], [-0.31, 11.25, 29.94], [1.16, 8.63, 29.04], [-1.43, 9.23, 28.74], [1.09, 10.95, 27.61], [-1.48, 11.53, 27.52], [-0.04, 8.89, 26.64], [2.56, 9.22, 26.28], [-0.18, 11.26, 25.18], [0.91, 0.92, 46.83], [3.4, 2.82, 46.12], [0.85, 3.2, 45.76], [2.37, 0.57, 44.78], [4.86, 1.15, 44.59], [2.22, 2.87, 43.66], [1.36, 12.34, 43.35], [1.19, 0.8, 42.4], [3.74, 1.37, 42.12], [1.03, 3.09, 41.2], [0.17, 12.51, 40.96], [0.03, 0.97, 40.0], [2.58, 1.59, 39.7], [-0.14, 3.33, 38.74], [-0.99, 12.76, 38.5], [3.99, 1.2, 37.54], [1.42, 1.77, 37.3], [0.43, 12.37, 36.35], [-2.14, 12.98, 36.05], [2.82, 1.44, 35.09], [0.26, 2.01, 34.85], [-0.73, 12.6, 33.89], [1.82, 13.17, 33.65], [1.68, 1.62, 32.69], [4.23, 2.24, 32.4], [-1.89, 12.84, 31.44], [3.22, 0.13, 31.2], [0.53, 1.85, 30.26], [3.08, 2.42, 30.01], [2.09, 12.98, 29.02], [2.08, 0.34, 28.79], [4.52, 2.1, 27.84], [1.95, 2.64, 27.61], [3.53, 0.04, 26.63], [1.01, 0.55, 26.47], [3.49, 2.26, 25.5]], "largest_force_eV_per_A": 0.068}, "notes_on_the_results": {"warnings": ["Alone, the slab of RuAl₂ has states deep in its gap, as a face that isn't fully reconstructed does. Its bare levels, the dipole and the work may therefore be far from a real surface's, and so may the line-up where the crystals hardly bond.", "In r²SCAN's narrower gaps the two crystals' bands overlap, so charge that passes between them may make the offsets too small."]}, "run_times": ["structure search with the learned potential PET-MAD and D3 (228 atoms): 453 s on 16 vCPUs (AMD EPYC).", "r²SCAN+rVV10 potentials and edges of a bulk crystal in our DFT code, 2 runs (6 to 10 atoms): 6 to 14 s each on 16 vCPUs (AMD EPYC).", "HSE06 band edges of a bulk crystal in our DFT code, 2 runs (6 to 10 atoms): 12 to 20 s each on 16 vCPUs (AMD EPYC, Intel Xeon).", "r²SCAN+rVV10 relaxation of a slab in our DFT code (228 atoms): 2,155 s on 60 vCPUs (Intel Xeon).", "r²SCAN+rVV10 single point of a slab in our DFT code (228 atoms): 317 s on 60 vCPUs (Intel Xeon).", "r²SCAN+rVV10 relaxation of a slab in our DFT code, 2 runs (108 to 120 atoms): 111 to 413 s each on 16 vCPUs (AMD EPYC).", "r²SCAN+rVV10 single point of a slab in our DFT code, 2 runs (108 to 120 atoms): 51 to 170 s each on 16 vCPUs (AMD EPYC, Intel Xeon)."]}